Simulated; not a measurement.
{"reaction": "Co(tmeda)Cl2 + AlH3 → CoH(tmeda)Cl + AlH2Cl", "what": "Exchange of ligands in the gas: Cl on Co changes places with H on the Al of AlH3.", "abbreviations": {"tmeda": "tetramethylethylenediamine, C6H16N2"}, "about": "One reaction of two uncharged molecules in the gas. The first is a precursor for atomic layer or chemical vapour deposition, a fragment of one or the product of its earlier exchanges, and the other a co-reactant, etchant, by-product or radical that it may meet. Such reactions run where doses overlap, and are only analogues of those on a surface. The reaction was listed by rule, so the same pair may react faster in another way, and its molecules may never have been made. Each is taken as a monomer, though some, such as BH3 and many of Al's, dimerise. Formulas show which atoms are joined, and no multiple bonds.", "method": {"program": "PySCF 2.15.1, in Gaussian basis sets with density fitting. Elements beyond Kr have scalar-relativistic core potentials, and lighter ones no relativity.", "search": "The learned potential OrbMol-v2 searched each molecule's shapes, conformers and spins. It sought the path from random guesses with the bonds half made, and by drawing the free molecules together, and followed each saddle down on both sides. Isomers of one complex are taken to interconvert freely.", "structures": "The lowest few forms of each molecule and the lowest path's saddles were relaxed in ωB97X-D3(BJ), in def2-TZVP with def2-SVP on C and H. So were that path's intermediates, and the reactants' complex and the deepest one where the potential binds them by over 34 kJ/mol, in one whole spin. That functional also gave the harmonic vibrations (by finite differences), the dipoles, the Mayer bond orders and the Hirshfeld charges, whose free atoms are spherical, spin-restricted Hartree–Fock ones.", "energies": "Single points on those structures in def2-TZVPD, with no counterpoise correction. ωB97M-V is the main method, and each molecule has the spin that is lowest in it. Open shells are unrestricted, and so is a singlet saddle, pair's complex or molecule with a partly filled d shell, where ωB97X-D3(BJ) finds that lower. Those states were tested for stability only in that functional, from which the others start. The d⁰ molecules of Cr, Ru and Os were tested too, unless a doubt says otherwise, but are taken as open shells only where all four functionals prefer that by 8 kJ/mol or more, since exact exchange favours it. Other singlet molecules are restricted and untested. r²SCAN has no exact exchange, and usually puts barriers too low. Spin–orbit coupling is left out, but for the levels of free O, OH and halogen atoms, which are from separate first-order PBE0 runs in our DFT code.", "thermal_terms": "Ideal gases at 1 bar, of rigid rotors with unscaled harmonic vibrations, each in one conformer. The entropy of modes under about 100 cm⁻¹ is damped by Grimme's formula. All the methods share these terms.", "rates": "Transition-state theory from the free reactants over each saddle, with Eckart's tunnelling. That is in series with their meeting, as hard spheres 5 Å across, and with the products' parting, by detailed balance with such a meeting (or for a single product, with its falling apart at kT/h). They're forward rates, in the limit of high pressure, with any complex in a steady state. An error of 10 kJ/mol changes one eightfold at 300 °C. The shared entropies' error can be tenfold too, and isn't in the spread."}, "known_errors": ["Against measurements on small molecules, ωB97M-V missed three of our five marks. Its reaction enthalpies are off by 7 kJ/mol on average (8%) in 27 cases with no transition metal, which passed, and by 20 (24%) in 14 with one, which missed. Its 16 rates of abstraction are off threefold on average, which passed. Its 12 other rates are off twentyfold, and their changes between like cases by 106%, which missed. The worst are its only two of transition metals: Ti(NMe2)4 with NH3 is ten million times too slow, for no known reason, and Fe(CO)4 with H2, which changes spin, 20,000 times too fast. Its 20 activation energies are off by 7 kJ/mol (42%), which missed. In that order CCSD(T), which lacks that Ti case, is off by 6%, 16%, elevenfold, eightfold and 21%. Four more cases have no calculated rate. Nearly all the rates are of silanes and germanes, and none is of Mo, W, Ru, Rh or Ir, nor of an exchange between centres, a silylation, an addition to an oxo or a transfer of O.", "In 47 random cases with a rate, most of them small, a separate search from other random starts gave one over ten times higher in 1 (2%), by 300,000 times, and over ten times lower in 2.", "DFT refines only the potential's lowest saddle for a stage, unless that fails. "], "molecules": {"Co(tmeda)Cl2": {"spin": "quartet", "reacting_bonds": ["Co–Cl 2.21 Å, order 0.85"], "charges_e": ["Co +0.26"], "dipole_D": 8.75, "symmetry_number": 2}, "AlH3": {"spin": "singlet", "reacting_bonds": ["Al–H 1.59 Å, order 0.95"], "charges_e": ["Al +0.49"], "dipole_D": 0.0, "symmetry_number": 6}, "CoH(tmeda)Cl": {"spin": "quartet", "reacting_bonds": ["Co–H 1.60 Å, order 0.95"], "charges_e": ["Co +0.17"], "dipole_D": 8.13, "symmetry_number": 1}, "AlH2Cl": {"spin": "singlet", "reacting_bonds": ["Al–Cl 2.10 Å, order 1.18"], "charges_e": ["Al +0.52"], "dipole_D": 1.3, "symmetry_number": 2}}, "reaction_enthalpy_at_298_K_kJ_mol": {"ωB97M-V": 17.7, "PW6B95-D3(BJ)": 21.4, "PBE0-D3(BJ)": 19.6, "r²SCAN-D4": 12.7, "range": "8.7 kJ/mol, 49% of their mean size", "signs": "agree"}, "of_which_zero_point_kJ_mol": 0.5, "reaction_entropy_at_298_K_J_mol_K": 24.6, "ωB97M-V_reaction_free_energy_at_1_bar_kJ_mol": {"100 °C": 8.2, "200 °C": 5.2, "300 °C": 2.1, "400 °C": -1.0}, "paths": [{"whole_spin": "quartet", "tries": 88, "path": "The lowest found. A lower one may exist.", "stages": [{"no_barrier": "On the potential the free reactants can fall together into an intermediate with both the old and the new bonds with no barrier. ωB97X-D3(BJ) single points at 24 places on that approach, from +3 to -142 kJ/mol over those molecules in their lowest spins, show none over 4 kJ/mol, though one between two of them wouldn't show, and that functional and basis tend to bind more than ωB97M-V does."}, {"no_barrier": "On the potential the free products can fall together into an intermediate with both the old and the new bonds with no barrier. ωB97X-D3(BJ) single points at 23 places on that approach, from +3 to -163 kJ/mol over those molecules in their lowest spins, show none over 4 kJ/mol, though one between two of them wouldn't show, and that functional and basis tend to bind more than ωB97M-V does."}], "lowest_complexes_found": [{"what": "the products' complex", "enthalpy_over_the_free_reactants_at_298_K_kJ_mol": {"ωB97M-V": -131.9, "PW6B95-D3(BJ)": -138.1, "PBE0-D3(BJ)": -141.2, "r²SCAN-D4": -150.1, "range": "18.2 kJ/mol, 13% of their mean size", "signs": "agree"}, "entropy_at_298_K_J_mol_K": -153.6, "parting": ["Co–Cl 3.93 Å, order 0.00", "Al–H 1.70 Å, order 0.55"], "forming": ["Co–H 1.75 Å, order 0.41", "Al–Cl 2.15 Å, order 1.01"], "other_bonds_between_the_two": ["Co–Al 2.52 Å, order 0.42", "Co–H 1.87 Å, order 0.28"], "charge_on_the_first_reactants_atoms_e": 0.08, "spin_on_them": 2.85}, {"what": "an intermediate with both the old and the new bonds", "enthalpy_over_the_free_reactants_at_298_K_kJ_mol": {"ωB97M-V": -119.5, "PW6B95-D3(BJ)": -126.4, "PBE0-D3(BJ)": -123.1, "r²SCAN-D4": -126.9, "range": "7.4 kJ/mol, 6% of their mean size", "signs": "agree"}, "entropy_at_298_K_J_mol_K": -153.5, "parting": ["Co–Cl 2.49 Å, order 0.38", "Al–H 1.69 Å, order 0.56"], "forming": ["Co–H 1.76 Å, order 0.40", "Al–Cl 2.24 Å, order 0.74"], "other_bonds_between_the_two": ["Co–Al 2.79 Å, order 0.22"], "charge_on_the_first_reactants_atoms_e": 0.18, "spin_on_them": 2.93}, {"what": "the reactants' complex", "enthalpy_over_the_free_reactants_at_298_K_kJ_mol": {"ωB97M-V": -96.2, "PW6B95-D3(BJ)": -99.3, "PBE0-D3(BJ)": -102.7, "r²SCAN-D4": -101.8, "range": "6.5 kJ/mol, 6% of their mean size", "signs": "agree"}, "entropy_at_298_K_J_mol_K": -147.6, "parting": ["Co–Cl 2.29 Å, order 0.65", "Al–H 1.62 Å, order 0.84"], "forming": ["Co–H 3.63 Å, order 0.00", "Al–Cl 2.35 Å, order 0.56"], "charge_on_the_first_reactants_atoms_e": 0.34, "spin_on_them": 2.99}]}], "rates": {"no_saddle": "The methods enter only by the reaction's free energy, so their agreement says nothing of the rate's error.", "°C": [100, 200, 300, 400], "log10_rate_constant_cm3_per_molecule_and_s": {"ωB97M-V": [-10.7, -10.1, -9.8, -9.6], "PW6B95-D3(BJ)": [-11.2, -10.5, -10.0, -9.7], "PBE0-D3(BJ)": [-10.9, -10.3, -9.9, -9.7], "r²SCAN-D4": [-10.0, -9.7, -9.5, -9.4], "range": [1.2, 0.8, 0.5, 0.3]}, "ωB97M-V_log10_chance_per_collision": [-1.3, -0.8, -0.5, -0.3], "ωB97M-V_limited_at_300_°C_by": "the products' parting, so this is only a ceiling, and the need to line up can make the real rate far lower"}, "doubts": ["Some of these results are doubtful; see the notes after them."], "notes_on_the_results": {"doubts": ["At 100 °C and 1 bar a complex's free energy in ωB97M-V is 74 kJ/mol under both the free reactants' and the products'. So once collisions have cooled it the pair can be held there, and the products may come far more slowly than this rate, which counts only free reactants."]}, "run_times": ["search over shapes, conformers and spins, with the learned potential OrbMol-v2, 2 runs (27 atoms): 89 to 162 s each on 16 vCPUs (AMD EPYC).", "ωB97X-D3(BJ) relaxations and vibrations, and single points in four functionals, in PySCF, 2 runs (27 atoms): 6,129 to 9,839 s each on 16 vCPUs (AMD EPYC, Intel Xeon).", "search over shapes, conformers and spins, with the learned potential OrbMol-v2, 2 runs (4 atoms): 13 to 14 s each on 4 vCPUs (Intel Xeon).", "ωB97X-D3(BJ) relaxations and vibrations, and single points in four functionals, in PySCF, 2 runs (4 atoms): 15 to 25 s each on 4 vCPUs (AMD EPYC).", "search for a reaction's path, with the learned potential OrbMol-v2 (31 atoms): 1,002 s on 16 vCPUs (AMD EPYC).", "ωB97X-D3(BJ) single points along a path, in PySCF, 2 runs (31 atoms): 7,170 to 7,949 s each on 16 vCPUs (AMD EPYC).", "ωB97X-D3(BJ) relaxation of a complex, its vibrations, and single points in four functionals, in PySCF, 3 runs (31 atoms): 9,866 to 13,725 s each on 16 vCPUs (AMD EPYC, Intel Xeon)."]}